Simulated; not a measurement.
{"series": "Adsorption of H on wurtzite ZnO(10-10)", "what_changes": "how the surface is ended", "about": "These values are gathered from the members' own records, and the series may have further members that aren't given here. A pair of members is compared in the methods that have both. The methods disagree on it if two put it in opposite orders, each by more than any stated margin, and it's otherwise too close to tell if one is within that margin. Signs are counted likewise. A percentage is null where the mean size is within the margin. Agreement between methods doesn't show that they're right.", "quantities": [{"quantity": "adsorption energy, in eV", "methods_and_checks": ["Plane-wave PAW DFT, with one adsorbate in a periodic slab's cell. A learned potential proposed the poses, r²SCAN+rVV10 relaxed the best, and the other functionals took its lowest structure, which they relaxed again on metals and left as it was elsewhere, so another form may be lower in them. Each value is for the lowest structure found in which the adsorbate stays whole, counted from the clean slab and the free adsorbate, and is negative for binding. A member that reacted in every start, or in effect in its lowest structure, is missing. Reactions weren't searched for and no barrier was calculated, so a member with no remark on a lower product may be only metastable too. Members can also differ in their cell, as each one's coverage shows, and unlike surfaces in their slab's thickness and in how fully they're ended."], "members": [{"member": "bare wurtzite ZnO(10-10)", "note": "0.7 per nm²; H bonded to the surface's O at 0.96 Å; on a denser k-mesh than usual; this state may have a partly filled band, so its energy may depend more than usual on the coverage; its class is unchecked against measurements; its own record has a doubt", "r²SCAN+rVV10": -2.49, "rev-vdW-DF2": -2.74, "RPBE-D3": -2.62}, {"member": "fluorinated wurtzite ZnO(10-10), with 11.9 F per nm²", "note": "0.7 per nm²; H bonded to the surface's O at 0.97 Å, with 1 Zn–O bond of the slab opened, reaching below the outermost atoms; counted from a metastable form of the clean slab; on a denser k-mesh than usual; this state may have a partly filled band, so its energy may depend more than usual on the coverage; its class is unchecked against measurements; its own record has a doubt", "r²SCAN+rVV10": -2.63, "rev-vdW-DF2": -2.91, "RPBE-D3": -2.74}, {"member": "hydroxylated wurtzite ZnO(10-10), with 3.0 terminal OH, 3.0 bridging OH and 3.0 H₂O per nm²", "note": "0.7 per nm²; H bonded to the surface's O at 0.97 Å, reaching below the outermost atoms; on a denser k-mesh than usual; this state may have a partly filled band, so its energy may depend more than usual on the coverage; its class is unchecked against measurements; its own record has a doubt", "r²SCAN+rVV10": -2.12, "rev-vdW-DF2": -2.38, "RPBE-D3": -2.19}], "agreement": {"margin": 0.05, "all methods": {"on_each_member's_sign": {"agree": 3, "disagree": 0}, "on_each_pair's_order": {"agree": 3, "disagree": 0}}, "rev-vdW-DF2 against r²SCAN+rVV10": {"on_each_member's_sign": {"agree": 3, "disagree": 0}, "on_each_pair's_order": {"agree": 3, "disagree": 0}, "mean_difference": -0.263, "mean_absolute_difference_as_percent_of_the_mean_size": 10.9, "mean_absolute_difference_in_changes_between_members_as_percent_of_their_mean_size": 5.9}, "RPBE-D3 against r²SCAN+rVV10": {"on_each_member's_sign": {"agree": 3, "disagree": 0}, "on_each_pair's_order": {"agree": 3, "disagree": 0}, "mean_difference": -0.103, "mean_absolute_difference_as_percent_of_the_mean_size": 4.3, "mean_absolute_difference_in_changes_between_members_as_percent_of_their_mean_size": 11.8}}}]}